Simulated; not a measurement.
{"series": "The size of Mn on a site of Hf in crystals with a gap, at the charge 0", "what_changes": "the host", "about": "These values are gathered from the members' own records, and the series may have further members that aren't given here. A pair of members is compared in the methods that have both. The methods disagree on it if two put it in opposite orders, each by more than any stated margin, and it's otherwise too close to tell if one is within that margin. Signs are counted likewise. A percentage is null where the mean size is within the margin. Agreement between methods doesn't show that they're right.", "quantities": [{"quantity": "the relaxation volume, in Å³", "methods_and_checks": ["Plane-wave PAW DFT, from supercells' stresses, with each method on its own lattice. Against measurements, and as a share of their mean size, HSE06 missed the volumes of 12 dopants in Si, Ge, GaAs and diamond by 20% on average, the pressure shifts of 16 levels in Si, Ge, GaAs and InP by 19%, and the traceless dipoles of 6 defects in Si and diamond by 26%, with every clear sign right. Most of those levels' shifts are largely the band's own. No other host was checked, and so no oxide or nitride."], "members": [{"member": "monoclinic HfO2", "HSE06": -5.6, "DD-r²SCAN": -5.2, "r²SCAN": -5.0}, {"member": "polar Hf0.5Zr0.5O2 with its cations ordered", "HSE06": -3.1, "DD-r²SCAN": -3.3, "r²SCAN": -3.0}, {"member": "zircon-type HfSiO4", "HSE06": -6.1, "DD-r²SCAN": -6.4, "r²SCAN": -6.0}], "agreement": {"margin": 0.7, "all methods": {"on_each_member's_sign": {"agree": 3, "disagree": 0}, "on_each_pair's_order": {"agree": 2, "disagree": 0, "too_close_to_tell": 1}}, "DD-r²SCAN against HSE06": {"on_each_member's_sign": {"agree": 3, "disagree": 0}, "on_each_pair's_order": {"agree": 2, "disagree": 0, "too_close_to_tell": 1}, "mean_difference": -0.0333, "mean_absolute_difference_as_percent_of_the_mean_size": 6.1, "mean_absolute_difference_in_changes_between_members_as_percent_of_their_mean_size": 23.3}, "r²SCAN against HSE06": {"on_each_member's_sign": {"agree": 3, "disagree": 0}, "on_each_pair's_order": {"agree": 2, "disagree": 0, "too_close_to_tell": 1}, "mean_difference": 0.267, "mean_absolute_difference_as_percent_of_the_mean_size": 5.4, "mean_absolute_difference_in_changes_between_members_as_percent_of_their_mean_size": 16.7}}}]}